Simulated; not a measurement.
{"formula": "GaPSe4", "space_group": "P2_1/c", "property": "effective masses", "method": {"name": "r²SCAN+rVV10 without spin–orbit coupling or phonons, as the bare bands' conductivity masses, averaged over each edge's carriers at 300 K", "program": "The DFT code and BoltzTraP2 26.3.1", "known_error": "In our tests against HSE06 with spin–orbit coupling, r²SCAN's mean masses were 8% off for the electrons of 12 semiconductors and 13% off for the holes of nine, which were mostly too light."}, "notes": ["The layers lie in the bc plane.", "A carrier's mass is the harmonic mean over directions.", "The distance to the next band is the least at one k-point, among the states within 0.1 eV of the edge.", "Coordinates of k are in the reciprocal axes of the conventional cell.", "The remaining notes are on the crystal's structure and ground state.", "The gap in r²SCAN+rVV10 is typically 20 to 30% too narrow, by our tests."], "structure": {"cell": {"a": 8.128, "b": 8.202, "c": 12.417, "beta": 129.97}, "sites": [["Ga", "4e", 0.1252, 0.0335, 0.3793], ["P", "4e", 0.1438, 0.2438, 0.644], ["Se", "4e", 0.2126, 0.7317, 0.9899], ["Se", "4e", 0.2516, 0.2232, 0.0197], ["Se", "4e", 0.2572, 0.0184, 0.7731], ["Se", "4e", 0.2896, 0.0307, 0.2727]], "relaxed_in": "r²SCAN+rVV10", "starting_structure": "a guess, made by putting other elements into another crystal's structure, and relaxing or resizing it with learned potentials"}, "values": {"electron_mass_mₑ": 1.0, "electron_masses_by_direction_mₑ": {"along b": 0.71, "at 14° from a": 0.91, "at 14° from the normal to the ab plane": 2.1}, "electron_mass_within_layers_mₑ": 1.0, "electron_density_of_states_mass_mₑ": 1.5, "effective_density_of_conduction_states_at_300_K_per_cm3": 4.5e+19, "conduction_bottom_at": "near k = (0, 0, 0.17)", "distance_to_the_next_conduction_band_eV": 0.06, "hole_mass_mₑ": 1.1, "hole_masses_by_direction_mₑ": {"at 19° from c": 0.69, "along b": 1.5, "at 19° from the normal to the bc plane": 1.8}, "hole_mass_within_layers_mₑ": 0.99, "hole_density_of_states_mass_mₑ": 1.1, "effective_density_of_valence_states_at_300_K_per_cm3": 3e+19, "valence_top_at": "Γ", "distance_to_the_next_valence_band_eV": 0.27}, "ground_state": {"method": "r²SCAN+rVV10", "program": "dft", "energy_above_hull_meV_per_atom": 0, "magnetic_order": "none"}, "run_times": {"this_property": ["r²SCAN+rVV10 single point with band energies, 7 runs (24 atoms, 3×3×3 k-mesh): from 10 s (bands at 1 k-point) to 81 s (bands at 320 k-points) on 16 vCPUs (AMD EPYC), summing to 5.5 min.", "BoltzTraP2, band interpolation and Boltzmann transport (24 atoms, 7 bands, 532 irreducible k-points): 11 s on 4 vCPUs (Intel Xeon).", "Together these used 88 vCPU-minutes."]}}